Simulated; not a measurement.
{"series": "Core-level shifts of Be in In₀.₅Ga₀.₅As, with In and Ga in alternate (001) planes (the real alloy is mostly random)", "what_changes": "its site, its partner and the charge", "about": "These values are gathered from the members' own records, and the series may have further members that aren't given here. A pair of members is compared in the methods that have both. The methods disagree on it if two put it in opposite orders, each by more than any stated margin, and it's otherwise too close to tell if one is within that margin. Signs are counted likewise. A percentage is null where the mean size is within the margin. Agreement between methods doesn't show that they're right.", "quantities": [{"quantity": "its Be 1s shift, against the line of Be_Ga(-1) in the same crystal, in eV", "methods_and_checks": ["Each is a ΔSCF shift in VASP, with a whole core hole, on r²SCAN's structure in a cell of 216 sites, and is positive for a higher binding energy. A small v is a vacancy. This method missed its lab check: r²SCAN's shifts of hosts' atoms were a mean 56% off those measured for the same bonds at surfaces, at interfaces and in films, mostly too large at charged defects and too small at neutral ones, and its shifts of guests were 89% off. That of Si–H in silicon had the wrong sign, and no metal's line was checked. For Be 1s, r²SCAN's initial-state shifts are rough, and so are its screening parts. The whole shifts aren't affected. With one k-point, atoms that should be alike beside a deep defect in silicon can differ in their places and shifts, and the most shifted of them is the one given. This host's narrow gap probably gives it the same error."], "members": [{"member": "Be_Ga–H_i(0)", "note": "The Be has 3 As at 2.22 to 2.25 Å.", "r²SCAN": 0.59, "HSE06": 0.64, "PBEsol": 0.53}, {"member": "Be_Ga–S_As(0)", "note": "The Be has 1 S at 2.31 Å and 3 As at 2.31 to 2.32 Å.", "r²SCAN": 0.77, "HSE06": 0.79, "PBEsol": 0.72}, {"member": "Be_Ga–Si_In(0)", "note": "The Be has 4 As at 2.29 to 2.41 Å.", "r²SCAN": 0.33, "HSE06": 0.34, "PBEsol": 0.31}, {"member": "Be_Ga–Te_As(0)", "note": "The Be has 3 As at 2.27 to 2.29 Å and 1 Te at 2.56 Å.", "r²SCAN": 0.43, "HSE06": 0.44, "PBEsol": 0.4}, {"member": "Be_Ga–v_As(+2)", "note": "The Be has 3 As at 2.21 to 2.23 Å.", "r²SCAN": 0.87, "HSE06": 0.93, "PBEsol": 0.8}, {"member": "Be_Ga–v_As(0)", "note": "The Be has 3 As at 2.21 to 2.23 Å.", "r²SCAN": 0.54, "HSE06": 0.59, "PBEsol": 0.49}], "agreement": {"margin": 0.1, "all methods": {"on_each_member's_sign": {"agree": 6, "disagree": 0}, "on_each_pair's_order": {"agree": 11, "disagree": 0, "too_close_to_tell": 4}}, "HSE06 against r²SCAN": {"on_each_member's_sign": {"agree": 6, "disagree": 0}, "on_each_pair's_order": {"agree": 12, "disagree": 0, "too_close_to_tell": 3}, "mean_difference": 0.0333, "mean_absolute_difference_as_percent_of_the_mean_size": 5.7, "mean_absolute_difference_in_changes_between_members_as_percent_of_their_mean_size": 10.6}, "PBEsol against r²SCAN": {"on_each_member's_sign": {"agree": 6, "disagree": 0}, "on_each_pair's_order": {"agree": 11, "disagree": 0, "too_close_to_tell": 4}, "mean_difference": -0.0467, "mean_absolute_difference_as_percent_of_the_mean_size": 7.9, "mean_absolute_difference_in_changes_between_members_as_percent_of_their_mean_size": 9.0}}}]}